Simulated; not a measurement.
{"formula": "Ra2MgPoO6", "space_group": "Fm-3m", "property": "effective masses", "method": {"name": "r²SCAN without spin–orbit coupling or phonons, as the bare bands' conductivity masses, averaged over each edge's carriers at 300 K", "program": "The DFT code and BoltzTraP2 26.3.1"}, "notes": ["The distance to the next band is the least at one k-point, among the states within 0.1 eV of the edge.", "Spin–orbit coupling on its heavy atoms can change the masses markedly.", "The remaining notes are on the crystal's structure and ground state.", "Nearly all the compounds of Po and Ra from which the hull is built are copies of like elements' compounds, so a missing competing phase is likelier than usual."], "caution": "Some of these results are doubtful; see the notes after them.", "structure": {"cell": {"a": 8.423}, "sites": [["Ra", "8c", 0.25, 0.25, 0.25], ["Mg", "4a", 0, 0, 0], ["Po", "4b", 0.5, 0.5, 0.5], ["O", "24e", 0.2556, 0, 0]], "relaxed_in": "r²SCAN", "starting_structure": "a guess, made by putting other elements into another crystal's structure, with its cell estimated from like compounds, by learned potentials and a fit to DFT's volumes"}, "values": {"electron_mass_mₑ": 0.26, "electron_density_of_states_mass_mₑ": 0.25, "effective_density_of_conduction_states_at_300_K_per_cm3": 3.1e+18, "conduction_bottom_at": "Γ", "distance_to_the_next_conduction_band_eV": "over 5", "hole_mass_mₑ": 2.3, "hole_density_of_states_mass_mₑ": 9.7, "effective_density_of_valence_states_at_300_K_per_cm3": 7.5e+20, "valence_top_at": "Γ", "distance_to_the_next_valence_band_eV": 0.0}, "ground_state": {"method": "r²SCAN", "program": "dft", "energy_above_hull_meV_per_atom": 0, "magnetic_order": "none"}, "notes_on_the_results": {"notes": ["Electrons, whose edge lies at Γ: 0.26 mₑ in all directions. Their density-of-states mass, with all bands and valleys, is 0.25 mₑ. At the edge's own wavevector, the next band lies 5.28 eV higher. Among the states within 0.1 eV of the edge, that vertical distance falls to about 5.20 eV.", "Three bands meet at the valence top, to within 5 meV.", "The gap of these bands, 0.82 eV, is well under HSE06's with spin–orbit coupling, 1.83, so a light band's mass is probably too light.", "The remaining notes are on the crystal's structure and ground state.", "Spin–orbit coupling narrows the gap in r²SCAN little, if at all. In our tests on such compounds of Pb, Bi or Po, that gap was typically 20 to 30% narrower than HSE06's, which may itself be too wide."], "on_the_method": {"known_error": "These bands' gap is far from HSE06's, which our tests don't cover, and a light band's mass can then be off by a factor of two or more."}}, "run_times": {"this_property": ["r²SCAN single point with band energies, 4 runs (10 atoms, 6×6×6 k-mesh): from 12 s (bands at 1 k-point) to 29 s (bands at 111 k-points) on 4 vCPUs (Intel Xeon), summing to 68 s.", "r²SCAN single point with band energies, 3 runs (10 atoms, 6×6×6 k-mesh): from 16 s (bands at 320 k-points) to 22 s (bands at 248 k-points) on 16 vCPUs (Intel Xeon), summing to 54 s.", "BoltzTraP2, band interpolation and Boltzmann transport (10 atoms, 7 bands, 372 irreducible k-points): 16 s on 4 vCPUs (AMD EPYC).", "Together these used 20 vCPU-minutes."]}}